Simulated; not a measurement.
{"material": "R-3m HgIn(10-14) on I-4 ZnIn₂Se₄(100)", "family": "metals on semiconductors and insulators", "design": {"substrate": "ZnIn2Se4", "film": "HgIn", "fit": 1}, "method": "One abrupt interface between two stoichiometric slabs in vacuum, at 0 K, with the film strained to the substrate. Indices are on the axes of each space group's standard setting. Each crystal was relaxed beforehand in r²SCAN+rVV10 in VASP. The learned potential PET-MAD ranked its faces and endings, and with D3 chose the arrangement, and but for magnetic metals and some other magnets set the film's thinning and inner displacements and each slab's far face, which DFT holds as they are. r²SCAN+rVV10 in our DFT code (PAW, 480 eV, dipole correction) relaxed up to 6 Å on each side of the interface, and the same atoms of each slab alone, for up to three pairs of endings. The values are those of the pair with the highest work of separation less the cost of its two cuts, which is the potential's less what the bare slabs gain in DFT. Band edges are those of the unstrained bulk crystals in HSE06, plus any spin–orbit shift from r²SCAN in VASP, lined up by the atoms' potentials in each slab's middle, and followed to the interface along any field there.", "check_against_measurements": {"summary": "The barriers were compared with published measurements on 249 pairs, whatever face was measured and with a pair's two barriers related by its measured gap, and were 0.45 eV off for electrons and 0.53 for holes (root mean square), with the largest misses on wide gaps. Their differences between two substrates under one metal beat predicting none, though for electrons only narrowly without the gaps of over 5 eV, but those between two metals on one substrate didn't: they were 0.44 eV off against 0.38, though 70% of those measured at 0.2 eV or more had the right sign. The works were compared with those of 62 pairs, mostly from liquid drops on ceramics or glass and then raised by 28% (the median by which the solid metals' calculated surface energies exceed their liquids' measured surface tensions), and were 0.76 J/m² too high on average, most of all on nitrides, SiC and diamond, and their differences were worse than predicting none (1.04 against 0.54 J/m²). The dipole is unchecked. Where two metals' barriers were calculated to differ by 0.65 eV or more, the measured difference was typically a third of that, so a ranking of metals is the calculation's, and may not hold in real contacts. The 25 electron barriers that were calculated at 0.6 eV or less, with 1.5 eV or more for holes, were 0.5 eV too low on average. About a fifth of the library was added after this comparison: most of its magnets, ordered alloys and semimetals, every crystal of over 24 atoms, and those with Pr, Nd or a noble gas. Eleven electron barriers with those metals, seven of them Cr's, were then 0.77 eV off, or 0.43 without Cr on BN, which was 2.2 eV too low. Three more were stopped unfinished.", "properties": {"electron barrier": {"bar": "missed, with an error in a change of substrate of 0.63 eV, against a bar of 0.40 and 1.31 for predicting no change", "least_change_taken_as_resolved": "0.65 eV"}, "hole barrier": {"bar": "missed, with an error in a change of substrate of 0.80 eV, against a bar of 0.40 and 1.71 for predicting no change", "least_change_taken_as_resolved": "0.8 eV"}}, "failed": {"a barrier's change between two metals on one substrate": "an error of 0.44 eV, against a bar of 0.40 and 0.38 for predicting no change", "work of separation": "an error in a change of 1.04 J/m², against a bar of 0.45 and 0.54 for predicting no change"}}, "known_limit": "Against measurements of liquid metals on crystals with a gap, this method's works of separation did worse than predicting no change. They are those of ideal, clean faces, and can be many times the measured ones, above all on diamond, SiC and nitrides. Our DFT code often warns that a k-mesh, which is shifted off Γ, lacks the crystal's symmetry. For 107 bulk crystals with that warning, the HSE06 gaps were within 0.1 eV of VASP's. Its effect on the slabs is untested.", "warnings": ["Nothing tests how far the two crystals would react in time, or whether this interface could be grown. Other faces, endings or oxygen contents can give very different values."], "caution": "Some of these results are doubtful; see the notes after them.", "substrate": {"formula": "ZnIn2Se4", "space_group": "I-4", "lattice_lengths_A": [5.704, 5.704, 11.548], "face": "(100)", "cells_in_the_ending": 1, "outer_planes_before_relaxing": "Se₂, ZnIn₂ at 1.6 Å, Se₃ at 3.0 Å (the cut goes through a plane of Se₃, and leaves it partly filled, with Se₂)", "on_the_relaxed_bare_face": "each element's outermost atom lies at a depth of 0.0 Å for Se, 1.3 Å for In and 2.0 Å for Zn", "hse06_gap_eV": 1.82, "r2scan_rvv10_gap_without_spin_orbit_coupling_eV": 1.47, "spin_orbit_coupling_included": true, "bare_ionisation_energy_eV": 6.76, "bare_electron_affinity_eV": 4.95}, "film": {"formula": "HgIn", "space_group": "R-3m", "lattice_lengths_A": [3.67, 3.67, 12.975], "face": "(10-14)", "cells_in_the_ending": 1, "outer_planes_before_relaxing": "HgIn, HgIn at 2.3 Å", "on_the_relaxed_bare_face": "each element's outermost atom lies at a depth of 0.0 Å for Hg and 0.4 Å for In", "note": "The lattice lengths are the unstrained crystal's, and the bare levels the strained film's.", "bare_work_function_eV": 4.19}, "fit": "6 cells of HgIn(10-14) on 2 of ZnIn₂Se₄(100), with [1-210] along [010], in 131.7 Å² and 184 atoms; the film is strained by +3.6% and −4.7% in the plane and +0.8% along its normal", "values": {"electron_barrier_eV": 0.3, "hole_barrier_eV": 1.52, "work_of_separation_J_per_m2": 0.76, "shortest_distance_across_A": 2.69, "interface_dipole_eV": -1.06}, "standard_errors": {}, "definitions": {"electron_barrier_eV": "The substrate's conduction edge less the Fermi level.", "hole_barrier_eV": "The Fermi level less the substrate's valence edge.", "work_of_separation_J_per_m2": "The energy to part the interface into two relaxed slabs, with the film still strained.", "shortest_distance_across_A": "The shortest distance between an atom of the substrate and one of the film.", "interface_dipole_eV": "How far joining raises the film's levels against the substrate's, from where a common vacuum level puts them."}, "search": ["the learned potential PET-MAD, with D3's dispersion, relaxed 32 placings, and has a work of separation of 0.81 J/m² for this one", "ZnIn₂Se₄ ends, before relaxing and in one cell of its face, in Se₂, ZnIn₂ at 1.6 Å, Se₃ at 3.0 Å (the cut goes through a plane of Se₃, and leaves it partly filled, with Se₂)", "HgIn ends, before relaxing and in one cell of its face, in HgIn, HgIn at 2.3 Å"], "other_endings": [], "bonding": "shortest distance across 2.69 Å (Hg–Zn, the film's atom first); contacts within 1.17 times their covalent radii and 0.7 Å of both atoms' shortest: Hg–Zn 0.8 per nm² at 2.69 Å, In–Zn 0.8 per nm² at 2.71 Å, In–Se 3.0 per nm² at 2.72–2.76 Å, Hg–In 0.8 per nm² at 2.73 Å, In–In 0.8 per nm² at 2.90 Å", "structure": {"cell_A": [[11.409, 0.0, 0.0], [0.0, 11.548, 0.0], [0.0, 0.0, 50.4]], "symbols": "Se Se Zn In In Se Se Se Se Zn In In Se Se Se Se Zn In In Se Se Se Se Zn In In Se Se Se Se Zn In In Se Se Se Se Zn In In Se Se Se Se Zn In In Se Se Se Se Zn In In Se Se Se Se Zn In In Se Se Se Se Zn In In Se Se Se Se Zn In In Se Se Se Se Zn In In Se Se Se Se Zn In In Se Se Se Se Zn In In Se Se Se Se Zn In In Se Se Se Se Zn In In Se Se Hg In Hg In Hg In Hg In Hg In Hg In Hg In Hg In Hg In Hg In Hg In Hg In Hg In Hg In Hg In Hg In Hg In Hg In Hg In Hg In Hg In Hg In Hg In Hg In Hg In Hg In Hg In Hg In Hg In Hg In Hg In Hg In Hg In Hg In Hg In Hg In", "substrate_atoms": 112, "positions_from_the_learned_potential_A": [[4.33, 10.2, 7.0], [1.54, 7.04, 7.04], [2.51, 6.18, 8.95], [3.22, 11.06, 9.04], [5.73, 8.53, 8.36], [1.35, 4.26, 9.92], [4.47, 1.53, 10.04], [4.18, 7.36, 10.19], [1.33, 9.95, 10.29], [5.71, 0.02, 11.58], [5.69, 5.77, 11.56], [2.84, 2.9, 11.56], [4.2, 10.03, 12.79], [1.62, 7.29, 12.91], [1.23, 1.52, 13.06], [4.35, 4.26, 13.19], [2.85, 5.77, 14.41], [2.85, 0.0, 14.41], [5.7, 8.66, 14.41], [1.35, 4.26, 15.64], [4.48, 1.52, 15.76], [4.08, 7.29, 15.92], [1.5, 10.03, 16.04], [5.7, 0.0, 17.27], [5.7, 5.77, 17.27], [2.85, 2.89, 17.27], [4.2, 10.03, 18.5], [1.62, 7.29, 18.62], [1.23, 1.52, 18.77], [4.35, 4.26, 18.89], [2.85, 5.77, 20.12], [2.85, 0.0, 20.12], [5.7, 8.66, 20.12], [1.35, 4.26, 21.35], [4.48, 1.52, 21.47], [4.08, 7.29, 21.62], [1.5, 10.03, 21.74], [5.7, 0.0, 22.97], [5.7, 5.77, 22.97], [2.85, 2.89, 22.97], [4.2, 10.03, 24.2], [1.62, 7.29, 24.32], [1.22, 1.52, 24.48], [4.34, 4.28, 24.6], [2.84, 5.79, 25.82], [2.82, 11.53, 25.8], [5.71, 8.67, 25.81], [1.36, 4.28, 27.04], [4.52, 1.44, 27.11], [4.14, 7.3, 27.37], [1.41, 10.05, 27.49], [11.31, 0.06, 28.69], [0.3, 5.88, 28.83], [2.96, 2.91, 28.55], [1.55, 1.32, 30.04], [4.33, 4.46, 30.12], [10.03, 10.2, 7.0], [7.24, 7.04, 7.04], [8.22, 6.18, 8.95], [8.92, 11.06, 9.04], [0.02, 8.53, 8.36], [7.06, 4.26, 9.92], [10.17, 1.53, 10.04], [9.88, 7.36, 10.19], [7.03, 9.95, 10.29], [0.01, 0.02, 11.58], [11.39, 5.77, 11.56], [8.54, 2.9, 11.56], [9.91, 10.03, 12.79], [7.33, 7.29, 12.91], [6.93, 1.52, 13.06], [10.06, 4.26, 13.19], [8.56, 5.77, 14.41], [8.56, 0.0, 14.41], [11.41, 8.66, 14.41], [7.05, 4.26, 15.64], [10.18, 1.52, 15.76], [9.79, 7.29, 15.92], [7.21, 10.03, 16.04], [11.41, 0.0, 17.27], [11.41, 5.77, 17.27], [8.56, 2.89, 17.27], [9.91, 10.03, 18.5], [7.33, 7.29, 18.62], [6.93, 1.52, 18.77], [10.06, 4.26, 18.89], [8.56, 5.77, 20.12], [8.56, 0.0, 20.12], [11.41, 8.66, 20.12], [7.05, 4.26, 21.35], [10.18, 1.52, 21.47], [9.79, 7.29, 21.62], [7.21, 10.03, 21.74], [11.41, 0.0, 22.97], [11.41, 5.77, 22.97], [8.56, 2.89, 22.97], [9.91, 10.03, 24.2], [7.33, 7.29, 24.32], [6.93, 1.51, 24.48], [10.07, 4.26, 24.6], [8.53, 5.73, 25.79], [8.53, 11.52, 25.81], [11.38, 8.63, 25.81], [7.0, 4.26, 27.0], [10.13, 1.51, 27.15], [9.84, 7.2, 27.34], [7.22, 10.0, 27.48], [5.5, 11.37, 28.67], [6.07, 5.97, 28.73], [8.44, 2.83, 28.63], [7.0, 1.21, 30.11], [9.84, 4.43, 30.14], [11.31, 2.39, 43.4], [11.29, 5.29, 42.9], [9.39, 3.79, 40.85], [9.4, 0.95, 40.73], [11.3, 5.83, 38.52], [11.3, 2.95, 38.52], [10.0, 1.82, 36.13], [8.83, 4.55, 36.11], [10.93, 4.89, 34.07], [0.67, 0.51, 34.19], [9.83, 11.43, 30.91], [9.45, 1.69, 33.19], [11.31, 8.17, 43.4], [11.29, 11.06, 42.9], [9.39, 9.57, 40.85], [9.4, 6.73, 40.73], [11.3, 0.06, 38.52], [11.3, 8.72, 38.52], [9.74, 7.37, 36.14], [9.35, 10.36, 36.45], [9.68, 9.78, 33.56], [0.48, 7.82, 33.6], [9.24, 6.73, 32.4], [9.73, 8.68, 30.0], [3.7, 2.39, 43.4], [3.69, 5.29, 42.9], [1.79, 3.79, 40.85], [1.79, 0.95, 40.73], [3.69, 5.83, 38.52], [3.69, 2.95, 38.52], [2.49, 1.82, 36.1], [1.49, 4.61, 36.26], [3.65, 5.4, 34.23], [2.85, 2.69, 33.28], [1.64, 10.38, 32.12], [0.16, 2.98, 31.68], [3.7, 8.17, 43.4], [3.69, 11.06, 42.9], [1.79, 9.57, 40.85], [1.79, 6.73, 40.73], [3.69, 0.06, 38.52], [3.69, 8.72, 38.52], [2.11, 7.48, 36.11], [1.71, 10.35, 36.41], [3.86, 9.21, 34.25], [4.11, 7.43, 31.93], [1.79, 5.37, 31.85], [1.34, 7.99, 30.51], [7.5, 2.39, 43.4], [7.49, 5.29, 42.9], [5.59, 3.79, 40.85], [5.59, 0.95, 40.73], [7.5, 5.83, 38.52], [7.5, 2.95, 38.52], [5.63, 2.07, 36.04], [5.55, 4.95, 36.36], [7.47, 3.72, 33.65], [7.27, 0.2, 34.47], [4.35, 0.09, 32.53], [5.56, 2.73, 31.84], [7.5, 8.17, 43.4], [7.49, 11.06, 42.9], [5.59, 9.57, 40.85], [5.59, 6.73, 40.73], [7.5, 0.06, 38.52], [7.5, 8.72, 38.52], [6.63, 7.94, 35.77], [5.41, 10.51, 36.43], [6.83, 9.99, 32.23], [6.47, 6.37, 33.44], [6.97, 7.77, 30.55], [3.88, 9.44, 29.63]], "relaxed_positions_A": [[4.33, 10.2, 7.0], [1.54, 7.04, 7.04], [2.51, 6.18, 8.95], [3.22, 11.06, 9.04], [5.73, 8.53, 8.36], [1.35, 4.26, 9.92], [4.47, 1.53, 10.04], [4.18, 7.36, 10.19], [1.33, 9.95, 10.29], [5.71, 0.02, 11.58], [5.69, 5.77, 11.56], [2.84, 2.9, 11.56], [4.2, 10.03, 12.79], [1.62, 7.29, 12.91], [1.23, 1.52, 13.06], [4.35, 4.26, 13.19], [2.85, 5.77, 14.41], [2.85, 0.0, 14.41], [5.7, 8.66, 14.41], [1.35, 4.26, 15.64], [4.48, 1.52, 15.76], [4.08, 7.29, 15.92], [1.5, 10.03, 16.04], [5.7, 0.0, 17.27], [5.7, 5.77, 17.27], [2.85, 2.89, 17.27], [4.2, 10.03, 18.5], [1.62, 7.29, 18.62], [1.23, 1.52, 18.77], [4.35, 4.26, 18.89], [2.85, 5.77, 20.12], [2.85, 0.0, 20.12], [5.7, 8.66, 20.12], [1.35, 4.26, 21.35], [4.48, 1.52, 21.47], [4.08, 7.29, 21.62], [1.5, 10.03, 21.74], [5.7, 0.0, 22.97], [5.7, 5.77, 22.97], [2.85, 2.89, 22.97], [4.2, 10.03, 24.2], [1.62, 7.29, 24.32], [1.21, 1.52, 24.47], [4.34, 4.27, 24.6], [2.83, 5.78, 25.84], [2.81, 11.53, 25.81], [5.7, 8.65, 25.82], [1.35, 4.27, 27.05], [4.53, 1.43, 27.09], [4.11, 7.29, 27.36], [1.39, 10.07, 27.49], [11.35, 0.16, 28.67], [0.28, 5.86, 28.87], [2.98, 2.92, 28.54], [1.58, 1.33, 30.06], [4.36, 4.44, 30.13], [10.03, 10.2, 7.0], [7.24, 7.04, 7.04], [8.22, 6.18, 8.95], [8.92, 11.06, 9.04], [0.02, 8.53, 8.36], [7.06, 4.26, 9.92], [10.17, 1.53, 10.04], [9.88, 7.36, 10.19], [7.03, 9.95, 10.29], [0.01, 0.02, 11.58], [11.39, 5.77, 11.56], [8.54, 2.9, 11.56], [9.91, 10.03, 12.79], [7.33, 7.29, 12.91], [6.93, 1.52, 13.06], [10.06, 4.26, 13.19], [8.56, 5.77, 14.41], [8.56, 0.0, 14.41], [11.41, 8.66, 14.41], [7.05, 4.26, 15.64], [10.18, 1.52, 15.76], [9.79, 7.29, 15.92], [7.21, 10.03, 16.04], [11.41, 0.0, 17.27], [11.41, 5.77, 17.27], [8.56, 2.89, 17.27], [9.91, 10.03, 18.5], [7.33, 7.29, 18.62], [6.93, 1.52, 18.77], [10.06, 4.26, 18.89], [8.56, 5.77, 20.12], [8.56, 0.0, 20.12], [11.41, 8.66, 20.12], [7.05, 4.26, 21.35], [10.18, 1.52, 21.47], [9.79, 7.29, 21.62], [7.21, 10.03, 21.74], [11.41, 0.0, 22.97], [11.41, 5.77, 22.97], [8.56, 2.89, 22.97], [9.91, 10.03, 24.2], [7.33, 7.29, 24.32], [6.93, 1.51, 24.47], [10.07, 4.26, 24.59], [8.52, 5.72, 25.81], [8.52, 11.51, 25.82], [11.37, 8.62, 25.82], [6.96, 4.27, 26.99], [10.11, 1.55, 27.13], [9.84, 7.19, 27.33], [7.21, 9.99, 27.48], [5.49, 11.37, 28.7], [6.08, 6.02, 28.76], [8.4, 2.84, 28.63], [7.0, 1.2, 30.12], [9.78, 4.43, 30.15], [11.35, 2.37, 43.35], [11.34, 5.26, 42.84], [9.44, 3.77, 40.8], [9.45, 0.93, 40.67], [11.35, 5.81, 38.46], [11.35, 2.92, 38.46], [9.87, 1.77, 36.2], [8.91, 4.56, 36.11], [11.03, 4.83, 34.13], [0.57, 0.53, 34.25], [9.85, 11.43, 30.89], [9.48, 1.79, 33.14], [11.35, 8.14, 43.35], [11.34, 11.04, 42.84], [9.44, 9.54, 40.8], [9.45, 6.7, 40.67], [11.35, 0.04, 38.46], [11.35, 8.7, 38.46], [9.75, 7.39, 36.14], [9.43, 10.36, 36.46], [9.71, 9.75, 33.57], [0.58, 7.75, 33.61], [9.37, 6.76, 32.47], [9.65, 8.65, 30.01], [3.75, 2.37, 43.35], [3.74, 5.26, 42.84], [1.84, 3.77, 40.8], [1.84, 0.93, 40.67], [3.74, 5.81, 38.46], [3.74, 2.92, 38.46], [2.42, 1.79, 36.14], [1.61, 4.6, 36.29], [3.69, 5.39, 34.22], [2.88, 2.64, 33.36], [1.56, 10.35, 32.24], [0.23, 3.08, 31.65], [3.75, 8.14, 43.35], [3.74, 11.04, 42.84], [1.84, 9.54, 40.8], [1.84, 6.7, 40.67], [3.74, 0.04, 38.46], [3.74, 8.7, 38.46], [2.06, 7.48, 36.18], [1.82, 10.39, 36.37], [3.83, 9.15, 34.28], [4.09, 7.44, 31.97], [1.87, 5.41, 31.8], [1.27, 8.04, 30.52], [7.55, 2.37, 43.35], [7.54, 5.26, 42.84], [5.64, 3.77, 40.8], [5.64, 0.93, 40.67], [7.54, 5.81, 38.46], [7.54, 2.92, 38.46], [5.54, 2.03, 36.04], [5.63, 4.96, 36.3], [7.4, 3.67, 33.78], [7.3, 0.28, 34.52], [4.29, -0.02, 32.38], [5.55, 2.69, 31.92], [7.55, 8.14, 43.35], [7.54, 11.04, 42.84], [5.64, 9.54, 40.8], [5.64, 6.7, 40.67], [7.54, 0.04, 38.46], [7.54, 8.7, 38.46], [6.69, 7.91, 35.67], [5.4, 10.44, 36.38], [6.93, 10.1, 32.27], [6.59, 6.38, 33.29], [6.88, 7.89, 30.59], [3.87, 9.45, 29.71]], "largest_force_eV_per_A": 0.037}, "notes_on_the_results": {"warnings": ["ZnIn₂Se₄'s bare levels, and so the dipole, are those of its partly filled plane, and may be far from a real surface's. So may the line-up, where the crystals hardly bond.", "The joined cell has rearranged, moving an atom of In in HgIn by 2.6 Å, and another search could end elsewhere.", "The crystals have begun to react or mix, and the values include that. These atoms have lost at least half of their shortest bonds to their own crystal, and are bonded to the other: 1 In of HgIn (from Hg to Se).", "Alone, the slab of HgIn has rearranged, moving an atom of In by 2.0 Å. Its bare levels are that slab's, and the work is measured against it.", "In the joined cell, through much of the slab of HgIn, some distances between neighbours have changed by about 0.7 Å beyond any strain, so it may no longer have the structure that is named."]}, "run_times": ["structure search with the learned potential PET-MAD and D3 (184 atoms): 475 s on 16 vCPUs (AMD EPYC).", "r²SCAN+rVV10 potentials and edges of a bulk crystal in our DFT code (7 atoms): 6 s on 16 vCPUs (AMD EPYC).", "HSE06 band edges of a bulk crystal in our DFT code (7 atoms): 12 s on 16 vCPUs (AMD EPYC).", "r²SCAN+rVV10 relaxation of a slab in our DFT code, 3 runs (72 to 184 atoms): 104 to 1,343 s each on 16 vCPUs (AMD EPYC).", "r²SCAN+rVV10 single point of a slab in our DFT code (184 atoms): 485 s on 60 vCPUs (Intel Xeon).", "r²SCAN+rVV10 single point of a slab in our DFT code, 2 runs (72 to 112 atoms): 127 to 307 s each on 16 vCPUs (AMD EPYC)."]}